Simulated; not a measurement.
{"property": "cleavage with guests", "host": "Al", "host_structure": "fcc", "plane": "(1 1 1)", "guest": "Sb on Al sites", "coverage": "3.63 per nm², which is 1 in 4 of the plane's own cells", "series": ["The cleavage of fcc Al on (1 1 1), with guests on Al sites, 1 in 4 cells", "The cleavage of fcc Al on (1 1 1), with Sb on Al sites"], "definition": "The guests lie in an ordered sheet at the cut. The work of separation is the energy to part the crystal at a cut, per unit area, and so is the sum of the two new faces' energies. The rigid one moves the two sides apart with no atom relaxed, and the traction is its slope with the opening. The relaxed work's change for each guest is the guest's energy on the new face less that in the crystal, which is the segregation energy in Rice and Wang's theory of embrittlement. A negative one weakens the crystal. The number of guests is fixed, as in a fast fracture, and every cell is neutral. The relaxed work takes them from their lowest form in the crystal to their lowest on a face, and the rigid one parts the crystal as it has relaxed around them. The rigid values are those of one cut. The cut one layer further along, or one that leaves the guests on the other half, can be weaker. Other defects of the same atoms in the crystal, such as an interstitial guest beside a vacancy, weren't searched, and may be lower. The z axis is the plane's normal, so a slab's upper face is (1 1 1).", "method": "r²SCAN in VASP 6.6.1 (a patched build), on 28 sites that are 16.1 Å thick, in a cell of 5.64 × 5.64 Å at 60°, with about 12.5 Å of vacuum once they're apart. The learned potential PET-MAD ranked the plane's cuts, of which r²SCAN's lowest was taken, and searched the clean faces for a reconstruction in this cell. It then relaxed the guest from the faces' outermost Al sites, and from each sort of Al site in the crystal, in 22 relaxations. r²SCAN relaxed the lowest forms, and every value and structure here is DFT's. In the crystal the plane's lattice and the cell's lean were held, and its height relaxed on the coarser mesh, so the traction at no opening isn't quite zero. The guest was given no moment of its own in its relaxations. Proposed forms in which a layer peels off, or a whole dense plane of a clean face slides onto other sites, were left out, since in a metastable crystal they begin another phase. The slab's middle, with 4 of its atoms, was held as in the crystal. The rest was relaxed on 48 k-points, and the energy is on 121 k-points, with Methfessel–Paxton smearing of 0.4 eV and, where its faces differ, a dipole correction. A relaxation had that only if the slab has a gap and its two vacuum levels differ by over 1 eV. The closed cell has the same points in the plane, and its cut was opened by lengthening its third vector, with fewer points along that as it opens, which can move the curve's tail by up to 3% of the work. All values are from plane waves to 600 eV and the PAW datasets Al and Sb_d_GW. Stresses were corrected for the basis's Pulay stress. The clean cells were run without spin. PBEsol, RPBE and r²SCAN+rVV10 repeated the key energies, and the traction at r²SCAN's peak, as single points on its structures, strained to their own lattices, but for r²SCAN+rVV10, which is on r²SCAN's. The other functionals had the starting moments of r²SCAN's magnetic states, and tried no others. Bader's charges are from critic2. Neighbours are listed out to 3.44 Å, or to 1.22 times the nearest one's distance if that is more, and gaps are those on the k-mesh. There is no spin–orbit coupling, zero-point motion or temperature.", "known_errors": "On the cases calculated so far, the main method missed its check against published measurements, most of them taken from abstracts or at second hand: against solutes' measured enthalpies of segregation to elements' surfaces, the sign was right in 63 of 69. The size was off by 85% (0.33 eV) at the median of 30, and typically 1.7 times the measured one, and the order was right in 87% of the pairs whose measurements differ by over 30%. In a few tests, a finer k-mesh, a thicker slab or single points in a second code, our DFT code, moved a guest's change in the relaxed work by about 0.01 eV, or under 1% of its cell's work. A harder search of 9 random cases moved none by over 0.01 eV. Those forms are included, but a face, or a guest on a site, may have a lower one too. The changes in the rigid work and the traction depend far more on the guest's form, and on how it lies to the cut: with N in AlN, two equally low forms give the first as 0.0 and −1.0 eV. ", "change_in_the_relaxed_work_eV_per_guest": {"r2SCAN": -1.5, "PBEsol": -1.11, "RPBE": -1.25, "r2SCAN+rVV10": -1.44}, "agreement_on_that_change": "The methods agree on the sign. They span 0.39 eV, or 29% of their mean size.", "change_in_the_relaxed_work_percent": {"r2SCAN": -46.1, "PBEsol": -32.6, "RPBE": -46.3, "r2SCAN+rVV10": -37.9}, "change_in_the_rigid_work_eV_per_guest": {"r2SCAN": -0.9, "PBEsol": -0.7, "RPBE": -0.74, "r2SCAN+rVV10": -0.86}, "change_in_the_peak_traction_percent": {"r2SCAN": -31.8, "PBEsol": -24.3, "RPBE": -28.0, "r2SCAN+rVV10": -30.1}, "agreement_on_the_traction's_change": "The methods agree on the sign. They span 7.5 percentage points, or 26% of their mean size.", "relaxed_work_of_separation_J_per_m2": {"with_guests": {"r2SCAN": 1.019, "PBEsol": 1.317, "RPBE": 0.813, "r2SCAN+rVV10": 1.368}, "clean": {"r2SCAN": 1.89, "PBEsol": 1.954, "RPBE": 1.514, "r2SCAN+rVV10": 2.2}}, "peak_traction_GPa": {"with_guests": {"r2SCAN": 9.28, "PBEsol": 9.19, "RPBE": 7.78, "r2SCAN+rVV10": 9.79}, "clean": {"r2SCAN": 13.6, "PBEsol": 12.1, "RPBE": 10.8, "r2SCAN+rVV10": 14.0}}, "cut": {"bonds_broken_in_the_cell": "12 Al–Al of 2.82 Å", "outermost_atoms": "4 Al on both faces", "gap_between_its_atomic_planes_ang": 2.3}, "perfect_crystal_r2SCAN": {"space_group": "Fm-3m (225)", "conventional_cell_to_which_the_indices_refer": {"a_ang": 3.988}, "atoms": [{"element": "Al", "neighbours_ang": "12 Al at 2.820", "bader_charge_e": 0.0}]}, "guest_in_the_crystal_r2SCAN": {"distance_from_the_cut's_middle_ang": 1.22, "neighbours_ang": "6 Al at 2.820, 6 Al at 2.946", "bader_charge_e": -1.72, "expansion_along_the_normal_on_the_coarser_mesh_ang": 0.17, "starts_on_the_coarser_mesh": [{"start": "one of the search's", "ended": "as the one given"}], "structure": {"cell_ang": [[5.64, 0.0, 0.0], [2.82, 4.884, 0.0], [-2.82, -1.628, 16.288]], "atoms_ang": ["Al 1.410 0.814 1.167", "Al 2.814 1.625 3.528", "Al 4.230 2.442 5.829", "Al 5.638 3.255 8.125", "Al 7.050 4.070 10.413", "Al 8.434 4.870 12.690", "Al 2.794 3.271 1.272", "Al 4.230 4.077 3.528", "Al 5.638 4.886 5.836", "Al 7.050 5.701 8.125", "Al 8.454 6.516 10.433", "Al 9.870 7.356 12.690", "Al 11.280 8.141 15.125", "Al 4.230 0.784 1.272", "Al 5.646 1.625 3.528", "Al 7.050 2.440 5.836", "Al 8.462 3.255 8.125", "Al 9.870 4.063 10.433", "Al 11.306 4.870 12.690", "Al 12.690 5.699 15.125", "Al 5.666 3.271 1.272", "Al 7.050 4.070 3.548", "Al 8.462 4.886 5.836", "Al 9.870 5.699 8.133", "Al 11.286 6.516 10.433", "Al 12.690 7.327 12.795", "Al 14.100 8.141 15.125", "Sb 9.870 5.699 15.125"]}}, "guest_on_a_face_r2SCAN": {"face": "upper", "height_over_the_host's_outermost_atom_ang": 0.98, "neighbours_ang": "2 Al at 2.967, 2 Al at 2.987, 2 Al at 3.003", "bader_charge_e": -0.8, "work_function_eV": {"upper_face": 4.41, "lower_face": 4.1}, "starts_on_the_coarser_mesh": [{"start": "one of the search's", "ended": "as the one given"}], "structure": {"cell_ang": [[5.64, 0.0, 0.0], [2.82, 4.884, 0.0], [0.0, 0.0, 26.3]], "atoms_ang": ["Al 1.408 0.813 6.225", "Al 2.822 1.632 8.534", "Al 4.228 2.443 10.850", "Al 5.638 3.256 13.158", "Al 7.048 4.069 15.513", "Al 8.479 4.896 17.768", "Al 2.819 3.255 6.205", "Al 4.228 4.066 8.533", "Al 5.638 4.885 10.837", "Al 7.048 5.699 13.158", "Al 8.455 6.514 15.459", "Al 9.868 7.298 17.777", "Al 11.274 8.166 20.079", "Al 4.228 0.815 6.205", "Al 5.633 1.632 8.534", "Al 7.048 2.443 10.837", "Al 8.458 3.256 13.158", "Al 9.868 4.065 15.459", "Al 11.256 4.896 17.768", "Al 12.688 5.699 20.073", "Al 5.636 3.255 6.205", "Al 7.048 4.071 8.521", "Al 8.458 4.885 10.837", "Al 9.868 5.699 13.158", "Al 11.281 6.514 15.459", "Al 12.688 7.327 17.787", "Al 14.101 8.166 20.079", "Sb 9.868 5.744 21.058"]}}, "clean_slab_r2SCAN": {"work_function_eV": 4.08, "largest_move_from_the_crystal's_sites_ang": 0.04}, "rigid_opening_with_guests_r2SCAN": {"columns": ["opening_ang", "energy_J_per_m2", "traction_GPa"], "rows": ["0 | 0.0 | -1.61", "0.25 | 0.097 | 7.49", "0.45 | 0.27 | 9.28", "0.65 | 0.451 | 8.72", "0.9 | 0.648 | 7.2", "1.4 | 0.938 | 4.53", "2.2 | 1.192 | 2.13", "apart | 1.371 | –"]}, "rigid_opening_clean_r2SCAN": {"columns": ["opening_ang", "energy_J_per_m2", "traction_GPa"], "rows": ["0 | 0.0 | 0.33", "0.25 | 0.172 | 11.3", "0.45 | 0.427 | 13.6", "0.65 | 0.695 | 12.9", "0.9 | 0.986 | 10.3", "1.4 | 1.387 | 5.84", "2.2 | 1.692 | 2.41", "apart | 1.893 | –"]}, "run_times": ["r²SCAN relaxation of the crystal, in VASP (1 atoms): 97 s on 16 vCPUs (AMD EPYC).", "a search of cuts and their faces on the learned potential PET-MAD (7 atoms): 77 s on 16 vCPUs (AMD EPYC).", "r²SCAN relaxation of a slab, in VASP (7 atoms): 46 s on 16 vCPUs (AMD EPYC).", "r²SCAN relaxation of a slab, from a shake, in VASP (7 atoms): 198 s on 16 vCPUs (AMD EPYC).", "a search of faces in a wider cell on the learned potential PET-MAD (28 atoms): 206 s on 16 vCPUs (AMD EPYC).", "r²SCAN relaxation of a slab, in VASP, 2 runs (28 atoms): 111 to 257 s each on 32 vCPUs (AMD EPYC).", "r²SCAN relaxation of a slab, from a shake, in VASP (28 atoms): 769 s on 32 vCPUs (AMD EPYC).", "a search of a guest's sites on the learned potential PET-MAD (28 atoms): 108 s on 16 vCPUs (AMD EPYC).", "r²SCAN single point of the closed cell, in VASP, 3 runs (28 atoms): 97 to 351 s each on 32 vCPUs (AMD EPYC, Intel Xeon).", "r²SCAN single point of a slab, in VASP, 4 runs (28 atoms): 180 to 871 s each on 32 vCPUs (AMD EPYC).", "r²SCAN single point of a partly opened cut, in VASP, 12 runs (28 atoms): 197 to 689 s each on 32 vCPUs (AMD EPYC, Intel Xeon).", "PBEsol relaxation of the crystal, in VASP (1 atoms): 20 s on 16 vCPUs (AMD EPYC).", "PBEsol single point of the closed cell, in VASP, 2 runs (28 atoms): 116 to 165 s each on 32 vCPUs (AMD EPYC).", "PBEsol single point of a slab, in VASP, 4 runs (28 atoms): 73 to 301 s each on 32 vCPUs (AMD EPYC, Intel Xeon).", "PBEsol single point of a partly opened cut, in VASP, 2 runs (28 atoms): 100 to 292 s each on 32 vCPUs (AMD EPYC).", "RPBE relaxation of the crystal, in VASP (1 atoms): 23 s on 16 vCPUs (AMD EPYC).", "RPBE single point of the closed cell, in VASP, 2 runs (28 atoms): 101 to 108 s each on 32 vCPUs (AMD EPYC).", "RPBE single point of a slab, in VASP, 4 runs (28 atoms): 60 to 256 s each on 32 vCPUs (AMD EPYC, Intel Xeon).", "RPBE single point of a partly opened cut, in VASP, 2 runs (28 atoms): 137 to 264 s each on 32 vCPUs (AMD EPYC).", "r²SCAN+rVV10 single point of the closed cell, in VASP, 2 runs (28 atoms): 144 to 457 s each on 32 vCPUs (Intel Xeon).", "r²SCAN+rVV10 single point of a slab, in VASP, 4 runs (28 atoms): 183 to 933 s each on 32 vCPUs (AMD EPYC, Intel Xeon).", "r²SCAN+rVV10 single point of a partly opened cut, in VASP, 2 runs (28 atoms): 382 to 525 s each on 32 vCPUs (AMD EPYC, Intel Xeon).", "r²SCAN relaxation of the crystal with its guest, in VASP (28 atoms): 228 s on 32 vCPUs (AMD EPYC)."]}